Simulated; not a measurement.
{"formula": "RaSb2F12", "space_group": "C2", "property": "orbital make-up of the electronic states", "method": {"name": "r²SCAN+rVV10, with Löwdin's projections of the states", "program": "our DFT code", "known_error": "In our tests on 61 crystals, our DFT code and VASP agreed within 0.05 eV on a centre and 1 point on a share nine times in ten, but another choice of orbitals often changes a share by 10 to 60% of itself, and typically moves a centre by 0.1 eV, or by 0.3 for an early metal's d and 0.7 for a metal's p."}, "notes": ["Our DFT code projects the states on free atoms' orbitals, made orthogonal by Löwdin's method, and our own script averages over energy, so counts and shares are approximate.", "A shell's centre is the mean energy of the middle 80% of its filled states, over all its element's atoms, and its marks are the means around their 10% and 90% points. Its count includes its share of the bonds, so a formally empty shell has one too.", "What a shell has below the lowest energy that is counted, as in the 2s bands of N, O and F, is left out, so its count can be short.", "Energies are from the valence-band top, and states are counted down to −12 eV, or −17 for Sb 5s. A shell may have gaps between its marks, so its centre is a mean and needn't be a level. Weight in a distant band can pull a mark far out, and the centre too.", "The shares of the highest filled and the lowest empty state are means over any states that are degenerate with them. Those within 0.3 eV can differ, since a flatter band nearby can outweigh that state.", "The rest of the states lies in shells that aren't named, such as most elements' outer s, or in no orbital, as between the atoms. Most metals' empty p shells aren't projected on, so their neighbours' counts and shares take in part of that weight.", "The empty d shell of Ra is projected on for the shares, and not for the counts.", "The d shell of Ra is wide enough to take in part of the neighbours' states, so its weight in the filled states can be too high.", "These states are calculated without spin–orbit coupling, which would split Sb 5p.", "The remaining notes are on the crystal's structure and ground state.", "Nearly all the compounds of Ra from which the hull is built are copies of like elements' compounds, so a missing competing phase is likelier than usual.", "The gap of a halide in r²SCAN+rVV10 is typically 25 to 35% too narrow, by our tests."], "structure": {"cell": {"a": 4.987, "b": 9.894, "c": 9.735, "beta": 100.08}, "sites": [["Ra", "2a", 0, 0, 0], ["Sb", "4c", 0.0182, 0.2987, 0.7314], ["F", "4c", 0.0821, 0.4415, 0.1501], ["F", "4c", 0.1491, 0.1529, 0.6426], ["F", "4c", 0.1788, 0.9108, 0.2805], ["F", "4c", 0.2117, 0.3661, 0.4236], ["F", "4c", 0.2378, 0.2385, 0.9073], ["F", "4c", 0.244, 0.691, 0.7912]], "relaxed_in": "r²SCAN+rVV10", "starting_structure": "a guess, made by putting other elements into another crystal's structure, with its cell estimated from like compounds, by learned potentials and a fit to DFT's volumes"}, "values": {"filled_shells": {"Sb 5s": {"electrons_per_atom": 0.6, "centre_eV": -6.5, "lower_mark_eV": -7.0, "upper_mark_eV": -6.2}, "Sb 5p": {"electrons_per_atom": 0.8, "centre_eV": -3.39, "lower_mark_eV": -3.6, "upper_mark_eV": -2.1}, "F 2p": {"electrons_per_atom": 5.6, "centre_eV": -1.33, "lower_mark_eV": -3.8, "upper_mark_eV": -0.2}}, "shares_within_0.3_eV_of_the_valence_band_top_percent": {"F 2p": 99, "the rest": 1}, "shares_within_0.3_eV_of_the_conduction_band_bottom_percent": {"Sb 5s": 41, "F 2p": 31, "Sb 5p": 1, "Ra 6d": 1, "the rest": 27}, "shares_of_the_highest_filled_state_percent": {"F 2p": 99}, "shares_of_the_lowest_empty_state_percent": {"Sb 5s": 38, "F 2p": 28, "the rest": 33}}, "ground_state": {"method": "r²SCAN+rVV10", "program": "our DFT code", "energy_above_hull_meV_per_atom": 0, "magnetic_order": "none"}, "notes_on_the_results": {"notes": ["The remaining notes are on the crystal's structure and ground state.", "The crystal's relaxation began in space group P1 with 15 atoms in the primitive cell, and ended within 0.03 Å of the higher symmetry of space group C2."]}, "run_times": {"this_property": ["Our DFT code, r²SCAN+rVV10 single point with density of states, 2 runs (15 atoms, 90 k-points, 858-point k-mesh for the density of states): 3.1 to 3.4 min each on 16 vCPUs (Intel Xeon).", "Of these, the runs added for the analysis of the shells (methods run: r²SCAN+rVV10) used 54 vCPU-minutes.", "Of these, the runs added for the analysis of the band edges (methods run: r²SCAN+rVV10) used 49 vCPU-minutes.", "A calculation may also rest on runs that weren't added for it."]}}